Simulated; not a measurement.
{"property": "local vibrational modes of a defect", "host": "wurtzite AlN", "formula": "AlN", "defect": "an interstitial N paired with an interstitial N", "symbol": "N_i–N_i", "charge": "+1", "space_group_of_the_host": "P6_3mc", "series": ["Local modes of an interstitial N paired with another defect, in wurtzite AlN", "Local modes of N_i–N_i in wurtzite AlN, by charge", "Local modes of N_i–N_i(+1) across hosts"], "method": "Every value is calculated by DFT, and not measured, in the plane-wave PAW program VASP 6.6.1, and is in the meta-GGA r²SCAN unless it's under another method's name. The cell has 72 sites, on the lattice of r²SCAN in our DFT code, with one mean-value k-point, a cutoff of 500 eV and the PAW files Al and N_GW_new. Its charge has a uniform background, and its forces no correction for that. Each run began with a rough one in PBEsol, from neutral atoms, whose mismatch in charge can set off a BRMIX warning there. The form and spin that it starts from were the lowest at this charge in HSE06, in a search of many sites, shapes and spins in our DFT code, on an earlier build, in which this charge is stable for some Fermi levels. That leaves out states whose carrier spreads into the host's bands. Such a search misses a lower form in about 4% of cases. r²SCAN relaxed that start, and moved each light atom (N#2 and N#1) by ±0.02 Å along three axes. The other force constants began as the perfect supercell's in r²SCAN, with guessed springs for new bonds. Those that a local mode needs were then calculated, by further moves along it, until at least 95% of it lay along calculated moves. That analysis is by our own code. To compare methods, the screened hybrid HSE06 and the GGAs PBEsol and RPBE were each set to relax the defect in that cell, and to move it there along the highest of those modes, up to three (only the highest of a degenerate set), allowing for a small change in their shape. All keep that one lattice. Each method's own would change its values. There is no dispersion term, spin–orbit coupling, temperature or zero-point expansion of the lattice.", "lab_check": "For modes of heavier atoms, r²SCAN passed a check against 45 measured lines in semiconductors, with none in an oxide. It found no mode for one. Its harmonic values of the rest were 2.0% off on average and 9% at worst, and its changes between defects in one host were 8% off, with the right sign in 269 of the 270 that were over 3%. HSE06 was about 2% off, and PBEsol and RPBE 3 to 4% too low. Over both H and heavier atoms, 45 isotope shifts were 4.6% off. Most of the measured lines were read in abstracts, reviews and tables, and no mode in a gap of the host's bands was among them.", "known_error": "In 95 defects in oxides, nitrides and other crystals with wide gaps, a cell of about twice this size changed local modes by 0.5% on average and 2.6% at most, but for one that relaxed otherwise. A 2×2×2 k-mesh changed those of about 120 defects by 0.2% on average and 3% at most. Harder PAW files at 950 eV changed 115 defects' modes by 0.5% on average and 7% at most. Moving every atom changed three defects' by at most 0.2%. A mode near a band's edge can count as local in one cell and not in another, and one can be missed if it's weakly localised, above all in a gap, or if it lies mostly on a displaced neighbour. Under 1,000 cm⁻¹ HSE06's values, which come from its forces, are now and then rough. ", "definitions": "A local mode here lies outside the perfect crystal's phonon bands (over 1% above their top, or in a gap and 2.5% clear of them), and has at least 30% of its kinetic energy on the light atoms and their neighbours. The defect's other atoms may have modes of their own, which are given apart, and only where they were calculated and lie over 2% above the bands. The point group is that of the atoms within about 3 Å of the defect, to 0.05 Å. Modes that it makes degenerate are given as one, at their mean, since the cell's shape and its k-points can split them, and can lower the point group too. Wavenumbers are harmonic unless they're called anharmonic, and are for each element's commonest isotope. Whether a mode shows in infrared absorption or Raman scattering isn't calculated. A light atom's force constants and own wavenumbers are with every other atom held, along its three principal axes, and aren't lines of a spectrum. Its quartiles are those of the wavenumbers among which its kinetic energy along that axis is shared once all atoms move. Inside the host's bands these are rough, since they rest mostly on the perfect crystal's force constants, and are no sharp lines. A small v is a vacancy.", "structure_in_r²SCAN": {"shape": "One N lies between the sites, with 2 N at 1.36 to 1.41 Å and 2 Al at 1.78 to 2.30 Å. One N lies 0.95 Å from a 4-fold site of N, with 2 N at 1.36 to 1.40 Å and 2 Al at 1.81 to 2.27 Å. Those two atoms are 1.36 Å apart. Of the host's other atoms, these have drawn apart: N–Al from 1.89 to 2.94 Å and Al–N from 1.89 to 2.89 Å.", "point_group": "C1", "atoms_Å": {"N#1": "0.000 0.000 0.000", "N#2": "0.301 0.236 1.303", "N#3": "1.451 -0.514 1.592", "N#4": "-0.867 0.850 -0.711", "Al#5": "1.622 -0.664 -0.310", "Al#6": "-0.933 0.887 2.450", "Al#7": "-2.285 -0.245 -0.109"}, "largest_force_left_eV/Å": 0.009}, "electrons_in_r²SCAN": {"net_spin_μB": 1, "moments_in_the_atoms'_spheres_μB": {"N#1": 0.24, "N#2": 0.35}, "least_gap_within_one_spin_at_the_k_point_eV": 3.13, "energies_of_other_net_spins_above_it_unrelaxed_eV": {"3 μB": 5.4}}, "top_of_the_host's_phonon_bands_in_r²SCAN": "898 cm⁻¹, from the force constants of a perfect cell of 160 sites. Those lack the long-range field of the longest longitudinal optical waves, which may lie higher, or in a gap. Without that field a gap among the optical bands can also close, and a mode in it then isn't listed.", "local_modes": [{"r²SCAN_wavenumber_cm⁻¹": 1306, "degeneracy": 1, "lies": "45% above the host's phonon bands", "motion": "It's shared by N#1 and N#2.", "shares_of_its_kinetic_energy": {"N#2": 0.52, "N#1": 0.35, "N#3": 0.06, "N#4": 0.05}, "moves_for_a_longest_of_1": {"N#1": "-0.48 0.55 0.37", "N#2": "0.56 -0.56 -0.61", "N#3": "-0.24 0.21 0.08", "N#4": "0.16 -0.26 0.01", "Al#5": "0.09 -0.02 0.00", "Al#6": "-0.09 0.04 0.08"}, "changes_of_bonds_with_those_moves": {"N#1–N#2": -0.91, "N#2–N#3": -0.92, "N#2–Al#6": 1.11, "N#2–Al#5": -0.92, "N#1–N#4": -0.7, "N#1–Al#5": 0.8, "N#1–Al#7": -0.41}, "direction_of_N#2's_move": "52° from the c axis", "isotopes_in_r²SCAN": [{"change": "¹⁵N in place of ¹⁴N at N#2 and N#1", "wavenumber_cm⁻¹": 1268, "shift_cm⁻¹": -37.9}], "by_method_cm⁻¹": {"r²SCAN": 1306, "HSE06": 1353, "PBEsol": 1274, "RPBE": 1265}, "methods'_range_as_%_of_their_mean": 6.8}, {"r²SCAN_wavenumber_cm⁻¹": 1222, "degeneracy": 1, "lies": "36% above the host's phonon bands", "motion": "It's shared by N#1 and N#2.", "shares_of_its_kinetic_energy": {"N#1": 0.62, "N#4": 0.18, "N#2": 0.16, "Al#5": 0.02}, "moves_for_a_longest_of_1": {"N#1": "0.68 -0.34 0.65", "N#2": "0.06 -0.14 -0.48", "N#3": "-0.12 0.03 -0.10", "N#4": "-0.30 0.36 -0.26", "Al#5": "-0.12 0.05 0.06"}, "changes_of_bonds_with_those_moves": {"N#1–N#2": -1.18, "N#2–N#3": -0.16, "N#2–Al#6": 0.44, "N#2–Al#5": -0.56, "N#1–N#4": 1.49, "N#1–Al#5": -0.77, "N#1–Al#7": 0.7}, "direction_of_N#1's_move": "50° from the c axis", "isotopes_in_r²SCAN": [{"change": "¹⁵N in place of ¹⁴N at N#2 and N#1", "wavenumber_cm⁻¹": 1190, "shift_cm⁻¹": -31.8}, {"change": "¹⁵N in place of ¹⁴N at N#4", "wavenumber_cm⁻¹": 1214, "shift_cm⁻¹": -7.2}], "by_method_cm⁻¹": {"r²SCAN": 1222, "HSE06": 1309, "PBEsol": 1226, "RPBE": 1196}, "methods'_range_as_%_of_their_mean": 9.2}, {"r²SCAN_wavenumber_cm⁻¹": 1100, "degeneracy": 1, "lies": "22% above the host's phonon bands", "motion": "It's shared by N#1 and N#2.", "shares_of_its_kinetic_energy": {"N#2": 0.46, "N#3": 0.34, "N#1": 0.16}, "moves_for_a_longest_of_1": {"N#1": "-0.23 0.29 0.45", "N#2": "-0.76 0.31 -0.57", "N#3": "0.66 -0.43 0.35", "N#4": "0.06 -0.10 0.03", "Al#5": "0.06 -0.02 -0.07", "Al#6": "0.02 -0.01 -0.05"}, "changes_of_bonds_with_those_moves": {"N#1–N#2": -1.1, "N#2–N#3": 1.75, "N#2–Al#6": -0.32, "N#2–Al#5": 0.25, "N#1–N#4": -0.19, "N#1–Al#5": 0.47, "N#1–Al#7": -0.21}, "direction_of_N#2's_move": "55° from the c axis", "isotopes_in_r²SCAN": [{"change": "¹⁵N in place of ¹⁴N at N#2 and N#1", "wavenumber_cm⁻¹": 1077, "shift_cm⁻¹": -22.9}, {"change": "¹⁵N in place of ¹⁴N at N#3", "wavenumber_cm⁻¹": 1088, "shift_cm⁻¹": -12.5}], "by_method_cm⁻¹": {"r²SCAN": 1100, "HSE06": 1165, "PBEsol": 1114, "RPBE": 1089}, "methods'_range_as_%_of_their_mean": 6.8}], "light_atoms_in_r²SCAN": [{"atom": "N#2", "neighbours_Å": {"N#1": 1.358, "N#3": 1.403, "Al#6": 1.806, "Al#5": 2.271}, "principal_axes": [{"axis": "0.61 -0.54 -0.57", "force_constant_eV/Å²": 61.2, "own_wavenumber_cm⁻¹": 1090, "quartiles_cm⁻¹": [780, 1310, 1310]}, {"axis": "0.59 -0.17 0.79", "force_constant_eV/Å²": 37.1, "own_wavenumber_cm⁻¹": 849, "quartiles_cm⁻¹": [360, 840, 1100]}, {"axis": "-0.52 -0.82 0.22", "force_constant_eV/Å²": 5.17, "own_wavenumber_cm⁻¹": 317, "quartiles_cm⁻¹": [210, 270, 350]}]}, {"atom": "N#1", "neighbours_Å": {"N#2": 1.358, "N#4": 1.407, "Al#5": 1.78, "Al#7": 2.301}, "principal_axes": [{"axis": "0.80 -0.58 0.18", "force_constant_eV/Å²": 59.5, "own_wavenumber_cm⁻¹": 1075, "quartiles_cm⁻¹": [750, 1220, 1220]}, {"axis": "-0.01 0.28 0.96", "force_constant_eV/Å²": 41.5, "own_wavenumber_cm⁻¹": 897, "quartiles_cm⁻¹": [380, 820, 1220]}, {"axis": "0.60 0.77 -0.22", "force_constant_eV/Å²": 5.55, "own_wavenumber_cm⁻¹": 328, "quartiles_cm⁻¹": [200, 260, 310]}]}], "bonds_by_method_Å": {"mean from N#2 to N#1 and N#3": {"r²SCAN": 1.38, "HSE06": 1.367, "PBEsol": 1.377, "RPBE": 1.386}, "mean from N#1 to N#2 and N#4": {"r²SCAN": 1.383, "HSE06": 1.367, "PBEsol": 1.378, "RPBE": 1.389}}, "host_crystal": {"primitive_cell_Å": ["3.1071 0.0000 0.0000", "-1.5536 2.6908 0.0000", "0.0000 0.0000 4.9789"], "supercell_matrices": {"72 sites": [[-3, -1, -1], [3, 1, -1], [0, -3, 1]]}}, "run_times": ["r²SCAN relaxation, force constants and local modes, in VASP, in the small cell (74 atoms): 3,539 s on 16 vCPUs (AMD EPYC).", "HSE06 relaxation and displacements, in VASP, in the small cell (74 atoms): 1,768 s on 32 vCPUs (Intel Xeon).", "PBEsol relaxation and displacements, in VASP, in the small cell (74 atoms): 499 s on 16 vCPUs (Intel Xeon).", "RPBE relaxation and displacements, in VASP, in the small cell (74 atoms): 409 s on 16 vCPUs (AMD EPYC).", "r²SCAN single point at another spin, in VASP, in the small cell (74 atoms): 145 s on 16 vCPUs (AMD EPYC)."]}